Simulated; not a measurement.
{"property": "nucleation of a metal on a surface: a small cluster, flat against heaped", "metal": "Ir", "atoms": 2, "substrate": "W(110)", "series": ["Ir clusters on W(110), by the number of atoms", "Clusters of 2 atoms on W(110), by the metal", "Clusters of 2 Ir atoms, by the substrate"], "slab": "The slab was cut from the bulk crystal, and its lowest 48 atoms are held. Its cell has 96 atoms.", "method": "Plane-wave PAW DFT, with a dipole correction, a 3×3 k-mesh and 0.15 eV of Gaussian smearing, from which the energies are extrapolated to none. r²SCAN+rVV10 (cutoff 570 eV) chose the structures. RPBE (420 eV) and PBEsol (420 eV) relaxed those again wherever they give a value, with no wider search. Each of these has its own lattice constant. In the DFT code each final energy had a search for lower electronic states with collinear spins, which doesn't try every magnetic order. There is no spin–orbit, zero-point or thermal term, and no vibrations were calculated. The free atom is in each method's lowest state, which needn't be the real atom's.", "search": "The learned potentials PET-MAD-S v1.6.0 and PET-OMat-S v1.0.0 (with D3) relaxed 200 random, grown and altered starts, and any that split or came within 4.3 Å of its periodic image was dropped. r²SCAN+rVV10 at 450 eV on a 2×2 k-mesh shifted off Γ began to relax 6 of their low structures, and went on with 4, of which 3 had the full settings. A potential also chose some of the relaxations' steps, but every structure here ends on DFT's own forces (at most 0.06 eV/Å, or 0.08 in the other relaxed methods).", "definitions": "A cluster is heaped if an atom sits on top of others, or stands over 1.2 Å above one and clearly further from the slab, so an upright one counts. Any other is called flat, and can be tilted, puckered or even three-dimensional. Either may be a saddle. One under which a bond of the slab has parted counts apart, as reacted. Reactions, alloying and defects weren't searched for. But for their difference, the energies are of the lower of flat and heaped, and a positive binding is a gain.", "known_errors": "This method missed our own marks against measurements. In r²SCAN+rVV10, dimers' binding on metals had a median error of 47% (0.09 eV; always guessing the measured median gives 34%), too strong in 6 of 14, with the right sign in 10 of 11 changes over 0.1 eV. Lone atoms' binding, nearly all on metals, had a median error of 26% (0.53 eV; always guessing the measured median gives 15%), too strong in 21 of 26, with the right sign in 48 of 62 changes over 0.1 eV. Whether the flat cluster of six is the lower gave the observed wetting in 50 of 59 pairs, and wrongly said 'wets' in 9 and 'does not wet' in 0, while guessing that metals alone are wetted gets 50. No nitride, silica or passivated face was among these. A search of twice the effort from another seed, on 25 random pairs of this sort, ended over 0.1 eV lower for 8 of 129 structures and as much higher for 1 (by at most 1.2 eV, or 11% of that one's binding against free atoms). It found 6 forms that the first hadn't, and missed 3. With a denser mesh (and a metal one layer thicker) or a wider sheet, the binding per atom of 12 clusters of four against free atoms moved by at most 0.09 eV (2%). Heaped less flat moved by at most 0.11 eV (10% of its mean size), but for one case whose new search missed the lowest heap, by 2.0 eV.", "energies_eV": {"heaped less flat, for the whole cluster (positive if flat is lower)": {"r²SCAN+rVV10": 4.6, "RPBE": 4.1, "PBEsol": 4.86}, "binding per atom, against lone adatoms": {"r²SCAN+rVV10": 0.01, "RPBE": -0.03, "PBEsol": 0.03}, "binding of the last atom, against a lone adatom": {"r²SCAN+rVV10": 0.01, "RPBE": -0.06, "PBEsol": 0.07}, "energy per atom over the bulk metal": {"r²SCAN+rVV10": -0.19, "RPBE": -0.44, "PBEsol": -0.08}, "binding per atom, against free atoms": {"r²SCAN+rVV10": 7.76, "RPBE": 6.97, "PBEsol": 8.46}}, "agreement_on_the_sign": {"heaped less flat, for the whole cluster (positive if flat is lower)": "all 3 methods agree", "binding per atom, against lone adatoms": "too close to tell, as a value is within 0.04 eV of zero"}, "structures_in_r²SCAN+rVV10": {"surface_cell_ang": [[10.95, -7.74], [7.3, 10.33]], "flat": {"shape": "a line", "raised_atoms": 0, "distances_between_neighbours_ang": [2.83], "each_atom's_nearest_in_the_slab_ang": ["W 2.44, W 2.45, W 2.70", "W 2.43, W 2.52, W 2.64"], "heights_over_the_clean_slab's_highest_atom_but_H_ang": [1.83, 1.86], "largest_move_of_a_slab_atom_but_H_ang": 0.12, "bader_charge_e": -1.66, "atoms'_Hirshfeld_moments_muB": [0.0, 0.0], "moment_of_the_cell_muB": 0.0, "work_function_eV": 4.75, "binding_within_the_cluster_lifted_off_and_frozen_eV": 2.4, "binding_of_that_frozen_cluster_to_the_slab_eV": 13.13, "distance_to_its_periodic_image_ang": 11.2, "atoms_from_its_middle_ang": ["Ir -0.46 1.34 -0.02", "Ir 0.46 -1.34 0.02"], "nearest_slab_atoms_ang": ["W -0.66 -2.50 -1.81", "W 0.34 2.82 -1.79", "W -1.57 0.07 -1.79", "W 1.25 0.23 -1.79", "W 2.12 -2.38 -1.74", "W -2.40 2.70 -1.76"]}, "heaped": {"shape": "a line", "raised_atoms": 1, "distances_between_neighbours_ang": [2.31], "each_atom's_nearest_in_the_slab_ang": ["W 4.44", "W 2.46, W 2.46, W 2.80"], "heights_over_the_clean_slab's_highest_atom_but_H_ang": [4.15, 1.84], "largest_move_of_a_slab_atom_but_H_ang": 0.09, "bader_charge_e": -0.96, "atoms'_Hirshfeld_moments_muB": [1.6, 0.0], "moment_of_the_cell_muB": 1.5, "work_function_eV": 4.94, "binding_within_the_cluster_lifted_off_and_frozen_eV": 3.93, "binding_of_that_frozen_cluster_to_the_slab_eV": 7.0, "distance_to_its_periodic_image_ang": 12.6, "atoms_from_its_middle_ang": ["Ir 0.04 -0.03 1.15", "Ir -0.04 0.03 -1.15"], "nearest_slab_atoms_ang": ["W 0.90 1.39 -2.97", "W -1.01 -1.31 -2.97", "W 1.74 -1.23 -2.92", "W -1.85 1.31 -2.92"]}}, "lone_adatom": {"binding_against_the_free_atom_eV": {"r²SCAN+rVV10": 7.76, "RPBE": 7.0, "PBEsol": 8.42}, "in_r²SCAN+rVV10": {"each_atom's_nearest_in_the_slab_ang": ["W 2.44, W 2.44"], "heights_over_the_clean_slab's_highest_atom_but_H_ang": [1.82], "largest_move_of_a_slab_atom_but_H_ang": 0.09, "bader_charge_e": -0.89, "atoms'_Hirshfeld_moments_muB": [0.0], "moment_of_the_cell_muB": 0.0, "work_function_eV": 4.79}}, "free_atom's_unpaired_electrons": {"r²SCAN+rVV10": 3.0, "RPBE": 3.0, "PBEsol": 3.0}, "bulk_metal_cohesive_energy_eV": {"r²SCAN+rVV10": 7.58, "RPBE": 6.53, "PBEsol": 8.38}, "clean_slab_in_r²SCAN+rVV10": {"work_function_eV": 4.98}, "run_times": ["search for a cluster's structures on the learned potential PET-MAD-S v1.6.0, 2 runs (97 to 98 atoms): 92 to 340 s each on 8 vCPUs (AMD EPYC, Intel Xeon).", "search for a cluster's structures on the learned potential PET-OMat-S v1.0.0, 2 runs (97 to 98 atoms): 98 to 322 s each on 8 vCPUs (AMD EPYC, Intel Xeon).", "r²SCAN+rVV10 points of a first look at a cluster (first steps chosen on PET-MAD-S v1.6.0, corrected to them), in the DFT code, 5 runs (97 to 98 atoms): 211 to 268 s each on 16 vCPUs (AMD EPYC).", "r²SCAN+rVV10 points of a first look at a cluster (first steps chosen on PET-OMat-S v1.0.0, corrected to them), in the DFT code, 4 runs (97 to 98 atoms): 217 to 222 s each on 16 vCPUs (AMD EPYC).", "r²SCAN+rVV10 points that relax a cluster (first steps chosen on PET-MAD-S v1.6.0, corrected to them), in the DFT code (98 atoms): 259 s on 8 vCPUs (AMD EPYC).", "r²SCAN+rVV10 points that relax a cluster, with the search for lower states (first steps chosen on PET-MAD-S v1.6.0, corrected to them), in the DFT code, 2 runs (98 atoms): 690 to 1,370 s each on 32 vCPUs (AMD EPYC).", "r²SCAN+rVV10 points that relax a cluster, with the search for lower states (first steps chosen on PET-OMat-S v1.0.0, corrected to them), in the DFT code, 2 runs (97 to 98 atoms): 555 to 583 s each on 32 vCPUs (AMD EPYC).", "RPBE points that relax a cluster, with the search for lower states (first steps chosen on PET-MAD-S v1.6.0, corrected to them), in the DFT code, 2 runs (98 atoms): 179 to 619 s each on 32 vCPUs (AMD EPYC).", "PBEsol points that relax a cluster, with the search for lower states (first steps chosen on PET-MAD-S v1.6.0, corrected to them), in the DFT code, 2 runs (98 atoms): 182 to 391 s each on 32 vCPUs (AMD EPYC).", "r²SCAN+rVV10 single points of a cluster lifted off its slab, with the search for lower states, in the DFT code, 2 runs (2 atoms): 121 to 195 s each on 8 vCPUs (AMD EPYC).", "r²SCAN+rVV10 relaxation of a bulk metal in the DFT code, 2 runs (1 atoms): 9 to 12 s each on 8 vCPUs (AMD EPYC).", "r²SCAN+rVV10 relaxation of a clean slab (96 atoms): 824 s on 16 vCPUs (AMD EPYC).", "test of whether clusters break a slab's bonds, on the learned potential PET-MAD-S v1.6.0 (100 atoms): 110 s on 4 vCPUs (AMD EPYC).", "test of whether clusters break a slab's bonds, on the learned potential PET-OMat-S v1.0.0 (100 atoms): 95 s on 4 vCPUs (AMD EPYC).", "RPBE relaxation of a bulk metal in the DFT code, 2 runs (1 atoms): 7 to 9 s each on 8 vCPUs (AMD EPYC).", "RPBE relaxation of a clean slab, 2 runs (96 atoms): 51 to 426 s each on 16 vCPUs (AMD EPYC).", "RPBE points that relax a cluster, with the search for lower states (first steps chosen on PET-OMat-S v1.0.0, corrected to them), in the DFT code (97 atoms): 179 s on 32 vCPUs (AMD EPYC).", "PBEsol relaxation of a bulk metal in the DFT code, 2 runs (1 atoms): 8 s each on 8 vCPUs (AMD EPYC).", "PBEsol relaxation of a clean slab, 2 runs (96 atoms): 50 to 368 s each on 16 vCPUs (AMD EPYC).", "PBEsol points that relax a cluster, with the search for lower states (first steps chosen on PET-OMat-S v1.0.0, corrected to them), in the DFT code (97 atoms): 155 s on 32 vCPUs (AMD EPYC).", "r²SCAN+rVV10 single point of a clean slab, with the search for lower states, in the DFT code (96 atoms): 1,220 s on 16 vCPUs (AMD EPYC).", "r²SCAN+rVV10 states of a free atom in the DFT code (1 atoms): 242 s on 8 vCPUs (AMD EPYC).", "RPBE single point of a clean slab, with the search for lower states, in the DFT code (96 atoms): 435 s on 16 vCPUs (AMD EPYC).", "RPBE states of a free atom in the DFT code (1 atoms): 49 s on 8 vCPUs (AMD EPYC).", "PBEsol single point of a clean slab, with the search for lower states, in the DFT code (96 atoms): 374 s on 16 vCPUs (AMD EPYC).", "PBEsol states of a free atom in the DFT code (1 atoms): 30 s on 8 vCPUs (AMD EPYC)."]}